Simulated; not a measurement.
{"formula": "Mo5N6", "space_group": "P6_3/mcm", "property": "plasma frequency and Fermi velocity", "method": {"name": "r²SCAN", "program": "The DFT code and BoltzTraP2 26.3.1", "known_error": "In our tests on 28 metals, its plasma frequencies missed the measured ones by 13% in the median and were mostly too high, most of all in the magnets Fe and FeSn, at 1.7 and 2.6 times the measured."}, "notes": ["The sums over the Fermi surface are at 300 K, without spin–orbit coupling. The plasma frequency is Drude's, unscreened. All electrons are taken to have one mean free path λ, which isn't calculated. Correlations that make electrons heavier are left out."], "caution": "Some of these results are doubtful; see the notes after them.", "values": {"plasma_frequency_eV": 1.56, "rms_fermi_velocity_1e5_m_per_s": 3.56, "resistivity_times_mean_free_path_1e-16_ohm_m2": 76.6, "lowest_plasma_frequency_eV": 1.52, "highest_plasma_frequency_eV": 1.64, "resistivity_times_mean_free_path_along_best_axis_1e-16_ohm_m2": 73.9, "resistivity_times_mean_free_path_along_worst_axis_1e-16_ohm_m2": 78.0}, "structure": {"cell": {"a": 4.878, "c": 11.124}, "sites": [["Mo", "2a", 0, 0, 0.25], ["Mo", "4c", "1/3", "2/3", 0.25], ["Mo", "4d", "1/3", "2/3", 0], ["N", "12k", 0.3337, 0, 0.1311]], "relaxed_in": "r²SCAN", "starting_structure": "a guess, made by putting other elements into another crystal's structure, and relaxing or resizing it with learned potentials"}, "ground_state": {"method": "r²SCAN", "program": "dft", "energy_above_hull_meV_per_atom": 0, "magnetic_order": "none"}, "notes_on_the_results": {"notes": ["The plasma frequency is 1.52 eV in the ab plane and 1.64 along c, with a root mean square of 1.56. On their own k-mesh, these sums have 0.077 states per eV and atom at the Fermi level.", "The resistivity times λ is 78.0 × 10⁻¹⁶ Ω m² in the ab plane and 73.9 along c, with a harmonic mean of 76.6.", "A check of the slopes at some points suggests that the interpolation makes the plasma frequency about 5% too low."]}, "run_times": {"this_property": ["r²SCAN single point with band energies, 21 runs (22 atoms, 256 k-points): from 10 s (bands at 42 k-points) to 81 s (bands at 1,044 k-points) on 16 vCPUs (AMD EPYC), summing to 14 min.", "BoltzTraP2, band interpolation and Boltzmann transport, 6 runs (22 atoms, 5 bands): from 3 s (42 irreducible k-points) to 2.4 min (3,132 irreducible k-points) on 4 vCPUs (AMD EPYC), summing to 3.0 min.", "BoltzTraP2, band interpolation and Boltzmann transport (22 atoms, 5 bands, 8,619 irreducible k-points): 9.2 min on 32 vCPUs (AMD EPYC).", "Together these used 8.8 vCPU-hours."]}}